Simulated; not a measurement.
{"material": "Fdd2 Au₂O₃(110) on P4/nmm LaCuOS(001)", "family": "junctions of semiconductors and insulators", "design": {"substrate": "LaCuOS", "film": "Au2O3", "fit": 1}, "method": "One abrupt interface between two stoichiometric slabs in vacuum, at 0 K, with the film strained to the substrate. Indices are on the axes of each space group's standard setting. Each crystal was relaxed beforehand in r²SCAN+rVV10 in VASP. The learned potential PET-MAD ranked its faces and endings, and with D3 chose the arrangement, and but for magnetic metals and some other magnets set the film's thinning and inner displacements and each slab's far face, which DFT holds as they are. r²SCAN+rVV10 in our DFT code (PAW, 480 eV, dipole correction) relaxed up to 6 Å on each side of the interface, and the same atoms of each slab alone, for up to three pairs of endings. The values are those of the pair with the highest work of separation less the cost of its two cuts, which is the potential's less what the bare slabs gain in DFT. Band edges are those of the unstrained bulk crystals in HSE06, plus any spin–orbit shift from r²SCAN in VASP, lined up by the atoms' potentials in each slab's middle, and followed to the interface along any field there.", "check_against_measurements": {"summary": "The valence offsets were compared with published measurements on 103 pairs, whatever face was measured, and the conduction offsets on 40, many of them derived from measured gaps. They were 0.91 and 0.93 eV off (root mean square). Half of the valence offsets were within 0.38 eV, but 19 missed by over 1 eV, and the worst by 3.9 eV. Sorted afterwards, those with a face that is said to be made neutral by a partly filled plane, or with a warning of a field, did no better than predicting no change, and those with a gap of over 6 eV were about 1.2 eV off. The work and the dipole are unchecked. About a fifth of the library was added after this comparison: most of its magnets, ordered alloys and semimetals, every crystal of over 24 atoms, and those with Pr, Nd or a noble gas.", "properties": {"valence offset": {"bar": "missed, with a mean error in a change of 0.92 eV, against a bar of 0.35 and 1.76 for predicting no change", "least_change_taken_as_resolved": "0.95 eV"}, "conduction offset": {"bar": "missed, with a mean error in a change of 0.70 eV, against a bar of 0.35 and 1.42 for predicting no change", "least_change_taken_as_resolved": "0.95 eV"}}}, "known_limit": "Our DFT code often warns that a k-mesh, which is shifted off Γ, lacks the crystal's symmetry. For 107 bulk crystals with that warning, the HSE06 gaps were within 0.1 eV of VASP's. Its effect on the slabs is untested.", "warnings": ["Nothing tests how far the two crystals would react in time, or whether this interface could be grown. Other faces, endings or oxygen contents can give very different values."], "caution": "Some of these results are doubtful; see the notes after them.", "substrate": {"formula": "LaCuOS", "space_group": "P4/nmm", "lattice_lengths_A": [3.965, 3.965, 8.464], "face": "(001)", "cells_in_the_ending": 1, "outer_planes_before_relaxing": "Cu, S at 1.3 Å, La at 3.0 Å (the cut goes through a plane of Cu₂, and leaves it partly filled, with Cu)", "on_the_relaxed_bare_face": "each element's outermost atom lies at a depth of 0.0 Å for Cu, 0.8 Å for S, 2.5 Å for La and 3.8 Å for O", "hse06_gap_eV": 2.86, "r2scan_rvv10_gap_without_spin_orbit_coupling_eV": 1.91, "spin_orbit_coupling_included": true, "bare_ionisation_energy_eV": 5.03, "bare_electron_affinity_eV": 2.17}, "film": {"formula": "Au2O3", "space_group": "Fdd2", "lattice_lengths_A": [10.542, 12.862, 3.847], "face": "(110)", "cells_in_the_ending": 1, "outer_planes_before_relaxing": "O, Au at 0.7 Å, AuO₂ at 1.4 Å, AuO₂ at 2.7 Å (the cut goes through a plane of O₂, and leaves it partly filled, with O)", "on_the_relaxed_bare_face": "each element's outermost atom lies at a depth of 0.0 Å for O and 1.0 Å for Au", "note": "The lattice lengths are the unstrained crystal's, and the bare levels the strained film's.", "hse06_gap_eV": 2.5, "r2scan_rvv10_gap_without_spin_orbit_coupling_eV": 1.28, "spin_orbit_coupling_included": true, "bare_ionisation_energy_eV": 8.02, "bare_electron_affinity_eV": 5.52}, "fit": "1 cell of Au₂O₃(110) on 2 of LaCuOS(001), with [001] along [100], in 31.4 Å² and 108 atoms; the film is strained by +3.1% and −4.6% in the plane and +0.8% along its normal", "values": {"valence_offset_eV": -0.56, "conduction_offset_eV": -0.91, "work_of_separation_J_per_m2": 2.91, "shortest_distance_across_A": 1.81, "interface_dipole_eV": 2.44, "alignment": "staggered (type II), with the lower conduction edge in Au₂O₃ and the higher valence edge in LaCuOS"}, "standard_errors": {}, "definitions": {"valence_offset_eV": "The film's valence edge less the substrate's.", "conduction_offset_eV": "The film's conduction edge less the substrate's.", "work_of_separation_J_per_m2": "The energy to part the interface into two relaxed slabs, with the film still strained.", "shortest_distance_across_A": "The shortest distance between an atom of the substrate and one of the film.", "interface_dipole_eV": "How far joining raises the film's levels against the substrate's, from where a common vacuum level puts them."}, "search": ["the learned potential PET-MAD, with D3's dispersion, relaxed 32 placings, and has a work of separation of 2.99 J/m² for this one", "LaCuOS ends, before relaxing and in one cell of its face, in Cu, S at 1.3 Å, La at 3.0 Å (the cut goes through a plane of Cu₂, and leaves it partly filled, with Cu)", "Au₂O₃ ends, before relaxing and in one cell of its face, in O, Au at 0.7 Å, AuO₂ at 1.4 Å, AuO₂ at 2.7 Å (the cut goes through a plane of O₂, and leaves it partly filled, with O)"], "other_endings": [], "bonding": "shortest distance across 1.81 Å (O–Cu, the film's atom first); contacts within 1.17 times their covalent radii and 0.7 Å of both atoms' shortest: O–Cu 6.4 per nm² at 1.81–1.87 Å, Au–S 3.2 per nm² at 2.35 Å, Au–Cu 3.2 per nm² at 2.40 Å", "structure": {"cell_A": [[3.965, 0.0, 0.0], [0.0, 7.929, 0.0], [0.0, 0.0, 64.0]], "symbols": "Cu S La O O La S Cu Cu S La O O La S Cu Cu S La O O La S Cu Cu S La O O La S Cu Cu S La O O La S Cu Cu S La O O La S Cu O Au O Au O O Au O Au O O Au O Au O O Au O Au O O Au O Au O O Au O Au O O Au O Au O O Au O Au O O Au O Au O O Au O Au O O Au O Au O O Au O Au O", "substrate_atoms": 48, "positions_from_the_learned_potential_A": [[3.96, 7.92, 7.08], [0.0, 1.97, 7.86], [1.98, 0.0, 9.61], [0.0, 0.0, 10.85], [1.98, 1.98, 10.87], [0.0, 1.98, 12.13], [1.98, 0.0, 13.72], [0.0, 0.0, 15.07], [1.98, 1.98, 15.07], [0.0, 1.98, 16.42], [1.98, 0.0, 18.04], [0.0, 0.0, 19.3], [1.98, 1.98, 19.3], [0.0, 1.98, 20.57], [1.98, 0.0, 22.19], [0.0, 0.0, 23.53], [1.98, 1.98, 23.53], [0.0, 1.98, 24.88], [1.98, 0.05, 26.57], [0.01, 0.02, 27.79], [1.98, 1.98, 27.85], [3.95, 2.0, 29.21], [2.14, 0.02, 30.72], [1.26, 3.1, 32.52], [3.96, 3.95, 7.08], [0.0, 5.94, 7.86], [1.98, 3.97, 9.61], [0.0, 3.96, 10.85], [1.98, 5.95, 10.87], [0.0, 5.95, 12.13], [1.98, 3.96, 13.72], [0.0, 3.96, 15.07], [1.98, 5.95, 15.07], [0.0, 5.95, 16.42], [1.98, 3.96, 18.04], [0.0, 3.96, 19.3], [1.98, 5.95, 19.3], [0.0, 5.95, 20.57], [1.98, 3.96, 22.19], [0.0, 3.96, 23.53], [1.98, 5.95, 23.53], [0.0, 5.95, 24.88], [1.97, 3.92, 26.55], [3.95, 3.96, 27.73], [1.98, 5.96, 27.73], [3.96, 5.93, 28.97], [1.87, 4.0, 30.45], [2.02, 5.92, 31.35], [2.83, 2.81, 56.92], [3.03, 1.11, 55.95], [2.22, 5.33, 55.71], [1.57, 3.5, 55.58], [1.04, 1.41, 55.52], [3.18, 7.69, 54.4], [3.58, 5.75, 54.33], [0.18, 3.86, 54.11], [0.71, 0.88, 53.53], [0.93, 6.16, 52.88], [2.02, 2.18, 52.88], [0.72, 3.47, 52.17], [0.25, 0.53, 51.6], [3.67, 6.55, 51.4], [3.18, 4.61, 51.35], [1.2, 2.93, 50.27], [1.69, 0.99, 50.22], [2.23, 7.02, 50.0], [2.7, 4.09, 49.47], [2.93, 1.4, 48.76], [0.04, 5.36, 48.75], [2.7, 6.64, 48.04], [2.23, 3.71, 47.52], [1.68, 1.81, 47.3], [1.2, 7.8, 47.24], [3.18, 6.11, 46.16], [3.67, 4.17, 46.11], [0.25, 2.28, 45.89], [0.72, 7.27, 45.36], [0.95, 4.59, 44.65], [2.03, 0.62, 44.64], [0.72, 1.9, 43.93], [0.25, 6.89, 43.41], [3.67, 5.0, 43.19], [3.18, 3.06, 43.13], [1.2, 1.37, 42.05], [1.69, 7.36, 42.0], [2.23, 5.46, 41.78], [2.7, 2.53, 41.25], [2.93, 7.77, 40.54], [0.04, 3.8, 40.53], [2.7, 5.08, 39.82], [2.23, 2.15, 39.3], [1.68, 0.25, 39.08], [1.2, 6.24, 39.02], [3.17, 4.53, 37.96], [3.68, 2.58, 37.89], [0.26, 0.68, 37.63], [0.68, 5.71, 37.16], [1.0, 2.98, 36.46], [2.01, 6.95, 36.41], [0.77, 0.33, 35.65], [0.18, 5.31, 35.29], [3.75, 3.42, 34.97], [3.3, 1.49, 34.72], [1.28, 7.77, 33.78], [1.93, 5.87, 33.77], [2.59, 4.01, 33.45], [2.76, 0.88, 32.82], [0.05, 1.99, 31.74]], "relaxed_positions_A": [[3.96, 7.92, 7.08], [0.0, 1.97, 7.86], [1.98, 0.0, 9.61], [0.0, 0.0, 10.85], [1.98, 1.98, 10.87], [0.0, 1.98, 12.13], [1.98, 0.0, 13.72], [0.0, 0.0, 15.07], [1.98, 1.98, 15.07], [0.0, 1.98, 16.42], [1.98, 0.0, 18.04], [0.0, 0.0, 19.3], [1.98, 1.98, 19.3], [0.0, 1.98, 20.57], [1.98, 0.0, 22.19], [0.0, 0.0, 23.53], [1.98, 1.98, 23.53], [0.0, 1.98, 24.88], [1.98, 0.05, 26.56], [0.0, 0.01, 27.8], [1.97, 1.97, 27.87], [3.95, 1.98, 29.23], [2.13, -0.02, 30.78], [1.2, 3.1, 32.6], [3.96, 3.95, 7.08], [0.0, 5.94, 7.86], [1.98, 3.97, 9.61], [0.0, 3.96, 10.85], [1.98, 5.95, 10.87], [0.0, 5.95, 12.13], [1.98, 3.96, 13.72], [0.0, 3.96, 15.07], [1.98, 5.95, 15.07], [0.0, 5.95, 16.42], [1.98, 3.96, 18.04], [0.0, 3.96, 19.3], [1.98, 5.95, 19.3], [0.0, 5.95, 20.57], [1.98, 3.96, 22.19], [0.0, 3.96, 23.53], [1.98, 5.95, 23.53], [0.0, 5.95, 24.88], [1.97, 3.91, 26.56], [3.95, 3.94, 27.77], [1.98, 5.95, 27.72], [3.96, 5.94, 28.97], [1.85, 3.97, 30.52], [2.05, 5.87, 31.38], [2.86, 2.82, 56.93], [3.06, 1.12, 55.95], [2.24, 5.34, 55.71], [1.6, 3.51, 55.58], [1.07, 1.43, 55.52], [3.21, 7.71, 54.41], [3.61, 5.76, 54.33], [0.21, 3.87, 54.11], [0.74, 0.89, 53.54], [0.96, 6.17, 52.88], [2.05, 2.2, 52.89], [0.75, 3.49, 52.17], [0.28, 0.54, 51.61], [3.7, 6.57, 51.41], [3.21, 4.63, 51.36], [1.23, 2.94, 50.28], [1.71, 1.0, 50.23], [2.26, 7.03, 50.0], [2.73, 4.1, 49.48], [2.96, 1.41, 48.76], [0.07, 5.37, 48.76], [2.73, 6.65, 48.04], [2.26, 3.72, 47.52], [1.71, 1.82, 47.3], [1.23, 7.81, 47.25], [3.21, 6.13, 46.17], [3.7, 4.19, 46.12], [0.28, 2.29, 45.89], [0.75, 7.29, 45.37], [0.98, 4.6, 44.65], [2.05, 0.63, 44.65], [0.74, 1.91, 43.94], [0.28, 6.91, 43.41], [3.7, 5.01, 43.19], [3.21, 3.07, 43.14], [1.23, 1.38, 42.06], [1.71, 7.37, 42.01], [2.26, 5.48, 41.78], [2.73, 2.54, 41.26], [2.96, 7.79, 40.54], [0.07, 3.82, 40.54], [2.73, 5.1, 39.83], [2.26, 2.16, 39.3], [1.71, 0.27, 39.08], [1.23, 6.26, 39.03], [3.19, 4.54, 37.97], [3.7, 2.6, 37.9], [0.29, 0.7, 37.64], [0.7, 5.72, 37.18], [1.0, 3.0, 36.46], [2.02, 6.96, 36.43], [0.8, 0.35, 35.68], [0.14, 5.35, 35.31], [3.75, 3.45, 34.97], [3.34, 1.52, 34.75], [1.29, 7.76, 33.81], [1.91, 5.86, 33.78], [2.6, 4.01, 33.44], [2.76, 0.88, 32.85], [0.02, 2.01, 31.77]], "largest_force_eV_per_A": 0.035}, "notes_on_the_results": {"warnings": ["LaCuOS's bare levels, and so the dipole, are those of its partly filled plane, and may be far from a real surface's. So may the line-up, where the crystals hardly bond.", "Alone, the slab of Au₂O₃ carries a field, by which its bare levels were moved 0.15 eV.", "Alone, the slab of Au₂O₃ has states deep in its gap, as a face that isn't fully reconstructed does. Its bare levels, the dipole and the work may therefore be far from a real surface's, and so may the line-up where the crystals hardly bond.", "The joined cell has next to no gap in r²SCAN, so the offsets depend on how the states there are filled.", "The joined cell has rearranged, moving an atom of Cu in LaCuOS by 1.5 Å, and another search could end elsewhere.", "The crystals have begun to react or mix, and the values include that. These atoms have lost at least half of their shortest bonds to their own crystal, and are bonded to the other: 1 S of LaCuOS (from Cu to Au) and 1 Cu of LaCuOS (from S to O)."]}, "run_times": ["structure search with the learned potential PET-MAD and D3 (108 atoms): 317 s on 16 vCPUs (Intel Xeon).", "r²SCAN+rVV10 potentials and edges of a bulk crystal in our DFT code, 2 runs (8 to 10 atoms): 4 to 10 s each on 16 vCPUs (AMD EPYC).", "HSE06 band edges of a bulk crystal in our DFT code, 2 runs (8 to 10 atoms): 9 to 13 s each on 16 vCPUs (AMD EPYC).", "r²SCAN+rVV10 relaxation of a slab in our DFT code, 3 runs (48 to 108 atoms): 31 to 233 s each on 16 vCPUs (AMD EPYC).", "r²SCAN+rVV10 single point of a slab in our DFT code, 3 runs (48 to 108 atoms): 32 to 224 s each on 16 vCPUs (AMD EPYC)."]}